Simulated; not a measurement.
{"solid": "TaB2", "about": "A crystal that was tested as a rival to conductors in their atomic layer deposition. It may be unstable, or no solid at these temperatures. It was relaxed from a database's structure, with no shaking. No other forms were searched, so this needn't be the lowest or the usual one.", "method": "Plane-wave PAW DFT, with no Hubbard U or spin–orbit coupling. rev-vdW-DF2 made the structures, and the other functionals are single points on those. Each energy had a search for lower electronic states, and is extrapolated to no smearing. optB88-vdW is close kin to rev-vdW-DF2, so their agreement shows little, and RPBE has no dispersion, which leaves layered and molecular crystals strained or unbound. Every functional's thermal terms come from rev-vdW-DF2's harmonic phonons (by phonopy), at a fixed volume, with no electronic, magnetic or configurational entropy. Melting, sublimation and other changes of phase are ignored.", "lab_check": "This sort of solid hasn't been checked against measurements here.", "formation_in_eV_an_atom": {"from": "solid Ta and α-boron", "static_energy": {"rev-vdW-DF2": -0.652, "r²SCAN+rVV10": -0.695, "optB88-vdW": -0.598, "RPBE": -0.634}, "agreement_on_that": "The methods agree on the sign, and range over 0.10 eV an atom, or 15% of their mean.", "enthalpy_at_298_K": {"rev-vdW-DF2": -0.662, "r²SCAN+rVV10": -0.705, "optB88-vdW": -0.608, "RPBE": -0.644}, "free_energy_at_200_°C": {"rev-vdW-DF2": -0.656, "r²SCAN+rVV10": -0.699, "optB88-vdW": -0.602, "RPBE": -0.638}, "free_energy_at_300_°C": {"rev-vdW-DF2": -0.655, "r²SCAN+rVV10": -0.698, "optB88-vdW": -0.601, "RPBE": -0.637}, "free_energy_at_400_°C": {"rev-vdW-DF2": -0.655, "r²SCAN+rVV10": -0.698, "optB88-vdW": -0.601, "RPBE": -0.637}}, "in_rev-vdW-DF2": {"space_group": "P6/mmm (191)", "volume_in_Å³_an_atom": 9.16, "shortest_distances_in_Å": {"B–B": 1.785, "B–Ta": 2.437, "Ta–Ta": 3.092}, "structure": {"cell": {"a_Å": 3.092, "b_Å": 3.092, "c_Å": 3.32, "alpha": 90.0, "beta": 90.0, "gamma": 120.0}, "fractional_positions": "Ta 0.0000 0.0000 0.0000; B 0.6667 0.3333 0.5000; B 0.3333 0.6667 0.5000"}, "phonons": {"atoms_in_the_supercell": 48, "highest_in_cm⁻¹_with_no_LO–TO_splitting": 796, "zero_point_energy_in_eV_an_atom": 0.084, "entropy_at_298_K_in_J/K_a_mole_of_formula_units": 48.9}}, "run_times": ["rev-vdW-DF2 relaxation of a crystal (3 atoms): 5 s on 16 vCPUs (AMD EPYC).", "rev-vdW-DF2 single point, with a search for lower electronic states (3 atoms): 6 s on 16 vCPUs (AMD EPYC).", "r²SCAN+rVV10 single point, with a search for lower electronic states (3 atoms): 9 s on 16 vCPUs (AMD EPYC).", "optB88-vdW single point, with a search for lower electronic states (3 atoms): 8 s on 16 vCPUs (AMD EPYC).", "RPBE single point, with a search for lower electronic states (3 atoms): 6 s on 16 vCPUs (AMD EPYC).", "rev-vdW-DF2 forces for phonopy's finite displacements, in the DFT code (48 atoms): 38 s on 16 vCPUs (AMD EPYC)."]}